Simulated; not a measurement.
{"material": "P3₁21 Te(10-10) on F-43m BN(100)", "family": "junctions of semiconductors and insulators", "design": {"substrate": "BN F-43m", "film": "Te", "fit": 1}, "method": "One abrupt interface between two stoichiometric slabs in vacuum, at 0 K, with the film strained to the substrate. Indices are on the axes of each space group's standard setting. Each crystal was relaxed beforehand in r²SCAN+rVV10 in VASP. The learned potential PET-MAD ranked its faces and endings, and with D3 chose the arrangement, and but for magnetic metals and some other magnets set the film's thinning and inner displacements and each slab's far face, which DFT holds as they are. r²SCAN+rVV10 in our DFT code (PAW, 480 eV, dipole correction) relaxed up to 6 Å on each side of the interface, and the same atoms of each slab alone, for up to three pairs of endings. The values are those of the pair whose joined cell has the lowest energy in that DFT, once their unlike far faces are allowed for. The joined cells have the same atoms, and what one far face costs more than another is taken from single points of the same method, on slabs as wide as one repeat of the ending, which have those far faces, as the potential relaxed them, under the same top. Band edges are those of the unstrained bulk crystals in HSE06, plus any spin–orbit shift, lined up by the atoms' potentials in each slab's middle, and followed to the interface along any field there. The spin–orbit shifts of Te are HSE06's own, on that build. They're how far the whole zone's edges move, against the mean potential, when the coupling is turned on.", "check_against_measurements": {"summary": "The valence offsets were compared with published measurements on 103 pairs, whatever face was measured, and the conduction offsets on 40, many of them derived from measured gaps. They were 0.91 and 0.93 eV off (root mean square). Half of the valence offsets were within 0.38 eV, but 19 missed by over 1 eV, and the worst by 3.9 eV. Sorted afterwards, those with a face that is said to be made neutral by a partly filled plane, or with a warning of a field, did no better than predicting no change, and those with a gap of over 6 eV were about 1.2 eV off. The work and the dipole are unchecked. About a fifth of the library was added after this comparison: most of its magnets, ordered alloys and semimetals, every crystal of over 24 atoms, and those with Pr, Nd or a noble gas.", "properties": {"valence offset": {"bar": "missed, with a mean error in a change of 0.92 eV, against a bar of 0.35 and 1.76 for predicting no change", "least_change_taken_as_resolved": "0.95 eV"}, "conduction offset": {"bar": "missed, with a mean error in a change of 0.70 eV, against a bar of 0.35 and 1.42 for predicting no change", "least_change_taken_as_resolved": "0.95 eV"}}}, "known_limit": "Our DFT code often warns that a k-mesh, which is shifted off Γ, lacks the crystal's symmetry. For 107 bulk crystals with that warning, the HSE06 gaps were within 0.1 eV of VASP's. Its effect on the slabs is untested.", "warnings": ["Nothing tests how far the two crystals would react in time, or whether this interface could be grown. Other faces, endings or oxygen contents can give very different values."], "caution": "Some of these results are doubtful; see the notes after them.", "substrate": {"formula": "BN", "space_group": "F-43m", "lattice_lengths_A": [3.611, 3.611, 3.611], "face": "(100)", "cells_in_the_ending": 2, "outer_planes_before_relaxing": "B, N₂ at 0.9 Å, B₂ at 1.8 Å, N₂ at 2.7 Å", "on_the_relaxed_bare_face": "each element's outermost atom lies at a depth of 0.0 Å for B and 0.4 Å for N", "hse06_gap_eV": 5.79, "r2scan_rvv10_gap_without_spin_orbit_coupling_eV": 4.96, "spin_orbit_coupling_included": false, "bare_ionisation_energy_eV": null, "bare_electron_affinity_eV": null}, "film": {"formula": "Te", "space_group": "P3_121", "lattice_lengths_A": [4.467, 4.467, 5.95], "face": "(10-10)", "cells_in_the_ending": 1, "outer_planes_before_relaxing": "Te, Te at 1.0 Å, Te at 2.1 Å", "note": "The lattice lengths are the unstrained crystal's, and the bare levels the strained film's.", "hse06_gap_eV": 0.36, "r2scan_rvv10_gap_without_spin_orbit_coupling_eV": 0.34, "spin_orbit_coupling_included": true, "bare_ionisation_energy_eV": 4.83, "bare_electron_affinity_eV": 4.47}, "fit": "3 cells of Te(10-10) on 12 of BN(100), in 78.2 Å² and 246 atoms; the film is strained by +2.5% and −4.3% in the plane and +0.9% along its normal", "values": {"valence_offset_eV": null, "conduction_offset_eV": null, "work_of_separation_J_per_m2": null, "shortest_distance_across_A": 2.29, "interface_dipole_eV": null, "alignment": null}, "standard_errors": {}, "definitions": {"valence_offset_eV": "The film's valence edge less the substrate's.", "conduction_offset_eV": "The film's conduction edge less the substrate's.", "work_of_separation_J_per_m2": "The energy to part the interface into two relaxed slabs, with the film still strained.", "shortest_distance_across_A": "The shortest distance between an atom of the substrate and one of the film.", "interface_dipole_eV": "How far joining raises the film's levels against the substrate's, from where a common vacuum level puts them."}, "search": ["BN(100) is made neutral by a partly filled outer plane, and ends, before relaxing and in 2 cells of its face, in B, N₂ at 0.9 Å, B₂ at 1.8 Å, N₂ at 2.7 Å", "Te ends, before relaxing and in one cell of its face, in Te, Te at 1.0 Å, Te at 2.1 Å", "Te is chiral, and the search may have laid it in either hand"], "other_endings": null, "bonding": "shortest distance across 2.29 Å (Te–B, the film's atom first); contacts within 1.17 times their covalent radii and 0.7 Å of both atoms' shortest: Te–B 6.4 per nm² at 2.29–2.40 Å", "structure": {"cell_A": [[5.106, 5.106, 0.0], [-7.659, 7.659, 0.0], [0.0, 0.0, 50.4]], "symbols": "B N N B B N N B B N N B B N N B B N N B B N N B B N N B B N N B B N N B B N N B B N N B B N N B B N N B B N N B B N N B B N N B B N N B B N N B B N N B B N N B B N N B B N N B B N N B B N N B B N N B B N N B B N N B B N N B B N N B B N N B B N N B B N N B B N N B B N N B B N N B B N N B B N N B B N N B B N N B B N N B B N N B B N N B B N N B B N N B B N N B B N N B B N N B B N N B Te Te Te Te Te Te Te Te Te Te Te Te Te Te Te Te Te Te Te Te Te Te Te Te Te Te Te Te Te Te Te Te Te Te Te Te Te Te Te Te Te Te Te Te Te Te Te Te Te Te Te Te Te Te", "substrate_atoms": 192, "positions_from_the_learned_potential_A": [[5.1, 5.11, 6.52], [-0.0, 3.84, 6.9], [-0.0, 1.27, 6.9], [-1.28, 3.83, 7.8], [-1.28, 1.28, 7.8], [-1.26, 2.55, 8.71], [1.26, 2.55, 8.71], [-7.66, 7.66, 9.62], [0.0, 2.55, 9.62], [0.0, 3.83, 10.51], [0.0, 1.28, 10.51], [-1.28, 3.83, 11.41], [-1.28, 1.28, 11.41], [-1.28, 2.55, 12.31], [1.28, 2.55, 12.31], [0.0, 0.0, 13.22], [0.0, 2.55, 13.22], [0.0, 3.83, 14.12], [0.0, 1.28, 14.12], [1.28, 1.28, 15.02], [-1.28, 1.28, 15.02], [-1.28, 2.55, 15.92], [1.28, 2.55, 15.92], [-7.66, 7.66, 16.83], [0.0, 2.55, 16.83], [-0.0, 3.84, 17.71], [0.01, 1.26, 17.72], [-6.36, 8.92, 18.67], [-1.26, 1.31, 18.63], [-1.22, 2.55, 19.5], [1.25, 2.54, 19.49], [0.02, 2.62, 20.13], [2.55, 7.66, 6.52], [-2.55, 6.39, 6.9], [-2.55, 3.82, 6.9], [-3.83, 6.38, 7.8], [-3.83, 3.83, 7.8], [-3.82, 5.11, 8.71], [-1.29, 5.11, 8.71], [-2.55, 2.55, 9.62], [-2.55, 5.11, 9.62], [-2.55, 6.38, 10.51], [-2.55, 3.83, 10.51], [-3.83, 6.38, 11.41], [-3.83, 3.83, 11.41], [-3.83, 5.11, 12.31], [-1.28, 5.11, 12.31], [-2.55, 2.55, 13.22], [-2.55, 5.11, 13.22], [-2.55, 6.38, 14.12], [-2.55, 3.83, 14.12], [-1.28, 3.83, 15.02], [-3.83, 3.83, 15.02], [-3.83, 5.11, 15.92], [-1.28, 5.11, 15.92], [-2.55, 2.56, 16.83], [-2.55, 5.11, 16.83], [-2.55, 6.39, 17.71], [-2.55, 3.82, 17.72], [-1.29, 3.84, 18.66], [-3.81, 3.85, 18.67], [-3.77, 5.11, 19.53], [-1.31, 5.1, 19.49], [-2.53, 5.25, 20.16], [-0.0, 10.21, 6.52], [-5.11, 8.95, 6.9], [-5.11, 6.38, 6.9], [1.28, 1.28, 7.8], [-6.38, 6.38, 7.8], [-6.37, 7.66, 8.71], [-3.84, 7.66, 8.71], [-5.11, 5.11, 9.62], [-5.11, 7.66, 9.62], [-5.11, 8.94, 10.51], [-5.11, 6.38, 10.51], [1.28, 1.28, 11.41], [-6.38, 6.38, 11.41], [-6.38, 7.66, 12.31], [-3.83, 7.66, 12.31], [-5.11, 5.11, 13.22], [-5.11, 7.66, 13.22], [-5.11, 8.94, 14.12], [-5.11, 6.38, 14.12], [-3.83, 6.38, 15.02], [-6.38, 6.38, 15.02], [-6.38, 7.66, 15.92], [-3.83, 7.66, 15.92], [-5.1, 5.11, 16.83], [-5.1, 7.66, 16.84], [-5.11, 8.94, 17.71], [-5.11, 6.37, 17.72], [-3.82, 6.39, 18.66], [-6.36, 6.38, 18.67], [-6.32, 7.65, 19.55], [-3.86, 7.66, 19.5], [-5.06, 7.55, 20.22], [2.55, 2.55, 6.52], [2.55, 6.39, 6.9], [2.55, 3.82, 6.9], [1.28, 6.38, 7.8], [1.28, 3.83, 7.8], [1.29, 5.11, 8.71], [3.82, 5.11, 8.71], [-5.11, 10.21, 9.62], [2.55, 5.11, 9.62], [2.55, 6.38, 10.51], [2.55, 3.83, 10.51], [1.28, 6.38, 11.41], [1.28, 3.83, 11.41], [1.28, 5.11, 12.31], [3.83, 5.11, 12.31], [2.55, 2.55, 13.22], [2.55, 5.11, 13.22], [2.55, 6.38, 14.12], [2.55, 3.83, 14.12], [3.83, 3.83, 15.02], [1.28, 3.83, 15.02], [1.28, 5.11, 15.92], [3.83, 5.11, 15.92], [-5.11, 10.2, 16.82], [2.55, 5.11, 16.83], [2.55, 6.4, 17.72], [2.55, 3.81, 17.71], [-3.84, 11.45, 18.62], [1.27, 3.79, 18.63], [1.28, 5.1, 19.52], [3.8, 5.11, 19.49], [2.53, 5.12, 19.93], [-0.0, 5.11, 6.52], [-0.0, 8.95, 6.9], [-0.0, 6.38, 6.9], [-1.28, 8.94, 7.8], [-1.28, 6.38, 7.8], [-1.26, 7.66, 8.71], [1.26, 7.66, 8.71], [0.0, 5.11, 9.62], [0.0, 7.66, 9.62], [0.0, 8.94, 10.51], [0.0, 6.38, 10.51], [-1.28, 8.94, 11.41], [-1.28, 6.38, 11.41], [-1.28, 7.66, 12.31], [1.28, 7.66, 12.31], [0.0, 5.11, 13.22], [0.0, 7.66, 13.22], [0.0, 8.94, 14.12], [0.0, 6.38, 14.12], [1.28, 6.38, 15.02], [-1.28, 6.38, 15.02], [-1.28, 7.66, 15.92], [1.28, 7.66, 15.92], [0.0, 5.1, 16.82], [0.0, 7.67, 16.83], [0.0, 8.96, 17.72], [0.0, 6.37, 17.7], [1.26, 6.42, 18.64], [-1.27, 6.37, 18.64], [-1.24, 7.65, 19.46], [1.23, 7.66, 19.51], [-0.01, 7.74, 20.11], [-2.56, 7.66, 6.52], [-2.55, 11.5, 6.9], [-2.55, 8.93, 6.9], [3.83, 3.83, 7.8], [-3.83, 8.94, 7.8], [-3.82, 10.21, 8.71], [-1.29, 10.21, 8.71], [-2.55, 7.66, 9.62], [-2.55, 10.21, 9.62], [-2.55, 11.49, 10.51], [-2.55, 8.94, 10.51], [3.83, 3.83, 11.41], [-3.83, 8.94, 11.41], [-3.83, 10.21, 12.31], [-1.28, 10.21, 12.31], [-2.55, 7.66, 13.22], [-2.55, 10.21, 13.22], [-2.55, 11.49, 14.12], [-2.55, 8.94, 14.12], [-1.28, 8.94, 15.02], [-3.83, 8.94, 15.02], [-3.83, 10.21, 15.92], [-1.28, 10.21, 15.92], [-2.55, 7.66, 16.82], [-2.55, 10.21, 16.83], [-2.55, 11.51, 17.71], [-2.56, 8.92, 17.7], [-1.3, 8.94, 18.64], [-3.83, 8.92, 18.65], [-3.8, 10.19, 19.47], [-1.34, 10.19, 19.5], [-2.58, 10.37, 20.11], [-5.63, 8.4, 43.88], [-3.32, 7.12, 42.95], [-1.65, 9.2, 41.86], [-5.09, 6.73, 39.92], [-3.61, 9.7, 38.93], [-1.09, 7.47, 37.86], [-5.48, 8.96, 36.01], [-3.19, 7.57, 35.03], [-1.51, 9.6, 33.96], [-5.05, 6.83, 32.11], [-3.61, 9.7, 31.13], [-1.09, 7.47, 30.06], [-5.48, 8.96, 28.21], [-3.19, 7.57, 27.23], [-1.51, 9.72, 26.19], [-5.06, 6.85, 22.43], [-3.61, 9.89, 23.67], [-0.68, 8.5, 22.23], [1.18, 4.99, 43.88], [3.49, 3.72, 42.95], [0.05, 0.69, 41.86], [1.71, 3.32, 39.92], [3.2, 6.3, 38.93], [-1.94, 11.72, 37.86], [1.33, 5.56, 36.01], [3.62, 4.17, 35.03], [0.19, 1.09, 33.96], [1.76, 3.43, 32.11], [3.2, 6.3, 31.13], [-1.94, 11.72, 30.06], [1.33, 5.56, 28.21], [3.62, 4.17, 27.23], [0.23, 1.06, 26.15], [1.81, 3.65, 24.53], [3.06, 6.66, 23.22], [-2.78, 11.83, 21.9], [0.33, 9.25, 43.88], [-2.47, 2.87, 42.95], [-0.8, 4.95, 41.86], [0.86, 7.58, 39.92], [-2.76, 5.44, 38.93], [-0.23, 3.21, 37.86], [-4.63, 4.71, 36.01], [-2.34, 3.32, 35.03], [-0.66, 5.34, 33.96], [0.9, 7.69, 32.11], [-2.76, 5.44, 31.13], [-0.23, 3.21, 30.06], [-4.63, 4.71, 28.21], [-2.34, 3.32, 27.23], [-0.69, 5.4, 26.17], [1.08, 8.22, 24.41], [-2.32, 6.13, 22.42], [-0.14, 3.41, 22.36]], "relaxed_positions_A": [[5.1, 5.11, 6.52], [-0.0, 3.84, 6.9], [-0.0, 1.27, 6.9], [-1.28, 3.83, 7.8], [-1.28, 1.28, 7.8], [-1.26, 2.55, 8.71], [1.26, 2.55, 8.71], [-7.66, 7.66, 9.62], [0.0, 2.55, 9.62], [0.0, 3.83, 10.51], [0.0, 1.28, 10.51], [-1.28, 3.83, 11.41], [-1.28, 1.28, 11.41], [-1.28, 2.55, 12.31], [1.28, 2.55, 12.31], [0.0, 0.0, 13.22], [0.0, 2.55, 13.22], [0.0, 3.83, 14.12], [0.0, 1.28, 14.12], [1.28, 1.28, 15.02], [-1.28, 1.28, 15.02], [-1.28, 2.55, 15.92], [1.28, 2.55, 15.92], [-7.66, 7.67, 16.83], [0.0, 2.55, 16.83], [-0.01, 3.84, 17.72], [0.01, 1.26, 17.74], [-6.35, 8.92, 18.67], [-1.26, 1.31, 18.64], [-1.2, 2.56, 19.53], [1.25, 2.55, 19.52], [0.03, 2.61, 20.18], [2.55, 7.66, 6.52], [-2.55, 6.39, 6.9], [-2.55, 3.82, 6.9], [-3.83, 6.38, 7.8], [-3.83, 3.83, 7.8], [-3.82, 5.11, 8.71], [-1.29, 5.11, 8.71], [-2.55, 2.55, 9.62], [-2.55, 5.11, 9.62], [-2.55, 6.38, 10.51], [-2.55, 3.83, 10.51], [-3.83, 6.38, 11.41], [-3.83, 3.83, 11.41], [-3.83, 5.11, 12.31], [-1.28, 5.11, 12.31], [-2.55, 2.55, 13.22], [-2.55, 5.11, 13.22], [-2.55, 6.38, 14.12], [-2.55, 3.83, 14.12], [-1.28, 3.83, 15.02], [-3.83, 3.83, 15.02], [-3.83, 5.11, 15.92], [-1.28, 5.11, 15.92], [-2.56, 2.56, 16.83], [-2.56, 5.11, 16.83], [-2.55, 6.39, 17.72], [-2.56, 3.82, 17.73], [-1.29, 3.85, 18.65], [-3.82, 3.85, 18.67], [-3.77, 5.12, 19.55], [-1.34, 5.11, 19.51], [-2.53, 5.25, 20.22], [-0.0, 10.21, 6.52], [-5.11, 8.95, 6.9], [-5.11, 6.38, 6.9], [1.28, 1.28, 7.8], [-6.38, 6.38, 7.8], [-6.37, 7.66, 8.71], [-3.84, 7.66, 8.71], [-5.11, 5.11, 9.62], [-5.11, 7.66, 9.62], [-5.11, 8.94, 10.51], [-5.11, 6.38, 10.51], [1.28, 1.28, 11.41], [-6.38, 6.38, 11.41], [-6.38, 7.66, 12.31], [-3.83, 7.66, 12.31], [-5.11, 5.11, 13.22], [-5.11, 7.66, 13.22], [-5.11, 8.94, 14.12], [-5.11, 6.38, 14.12], [-3.83, 6.38, 15.02], [-6.38, 6.38, 15.02], [-6.38, 7.66, 15.92], [-3.83, 7.66, 15.92], [-5.1, 5.11, 16.83], [-5.1, 7.66, 16.83], [-5.11, 8.94, 17.73], [-5.11, 6.37, 17.74], [-3.82, 6.39, 18.65], [-6.37, 6.39, 18.67], [-6.3, 7.65, 19.59], [-3.85, 7.67, 19.52], [-5.04, 7.53, 20.25], [2.55, 2.55, 6.52], [2.55, 6.39, 6.9], [2.55, 3.82, 6.9], [1.28, 6.38, 7.8], [1.28, 3.83, 7.8], [1.29, 5.11, 8.71], [3.82, 5.11, 8.71], [-5.11, 10.21, 9.62], [2.55, 5.11, 9.62], [2.55, 6.38, 10.51], [2.55, 3.83, 10.51], [1.28, 6.38, 11.41], [1.28, 3.83, 11.41], [1.28, 5.11, 12.31], [3.83, 5.11, 12.31], [2.55, 2.55, 13.22], [2.55, 5.11, 13.22], [2.55, 6.38, 14.12], [2.55, 3.83, 14.12], [3.83, 3.83, 15.02], [1.28, 3.83, 15.02], [1.28, 5.11, 15.92], [3.83, 5.11, 15.92], [-5.11, 10.2, 16.83], [2.55, 5.11, 16.83], [2.55, 6.4, 17.73], [2.55, 3.82, 17.72], [-3.84, 11.47, 18.62], [1.27, 3.81, 18.63], [1.26, 5.1, 19.54], [3.79, 5.12, 19.52], [2.52, 5.12, 19.94], [-0.0, 5.11, 6.52], [-0.0, 8.95, 6.9], [-0.0, 6.38, 6.9], [-1.28, 8.94, 7.8], [-1.28, 6.38, 7.8], [-1.26, 7.66, 8.71], [1.26, 7.66, 8.71], [0.0, 5.11, 9.62], [0.0, 7.66, 9.62], [0.0, 8.94, 10.51], [0.0, 6.38, 10.51], [-1.28, 8.94, 11.41], [-1.28, 6.38, 11.41], [-1.28, 7.66, 12.31], [1.28, 7.66, 12.31], [0.0, 5.11, 13.22], [0.0, 7.66, 13.22], [0.0, 8.94, 14.12], [0.0, 6.38, 14.12], [1.28, 6.38, 15.02], [-1.28, 6.38, 15.02], [-1.28, 7.66, 15.92], [1.28, 7.66, 15.92], [0.0, 5.11, 16.82], [0.0, 7.67, 16.83], [0.0, 8.96, 17.73], [0.0, 6.37, 17.71], [1.25, 6.42, 18.64], [-1.27, 6.38, 18.63], [-1.23, 7.65, 19.48], [1.23, 7.66, 19.54], [-0.02, 7.75, 20.16], [-2.56, 7.66, 6.52], [-2.55, 11.5, 6.9], [-2.55, 8.93, 6.9], [3.83, 3.83, 7.8], [-3.83, 8.94, 7.8], [-3.82, 10.21, 8.71], [-1.29, 10.21, 8.71], [-2.55, 7.66, 9.62], [-2.55, 10.21, 9.62], [-2.55, 11.49, 10.51], [-2.55, 8.94, 10.51], [3.83, 3.83, 11.41], [-3.83, 8.94, 11.41], [-3.83, 10.21, 12.31], [-1.28, 10.21, 12.31], [-2.55, 7.66, 13.22], [-2.55, 10.21, 13.22], [-2.55, 11.49, 14.12], [-2.55, 8.94, 14.12], [-1.28, 8.94, 15.02], [-3.83, 8.94, 15.02], [-3.83, 10.21, 15.92], [-1.28, 10.21, 15.92], [-2.55, 7.66, 16.82], [-2.55, 10.21, 16.83], [-2.55, 11.51, 17.73], [-2.55, 8.92, 17.71], [-1.3, 8.94, 18.63], [-3.82, 8.92, 18.64], [-3.79, 10.19, 19.49], [-1.35, 10.19, 19.52], [-2.58, 10.38, 20.17], [-5.68, 8.46, 43.87], [-3.37, 7.19, 42.94], [-1.7, 9.27, 41.85], [-5.14, 6.79, 39.91], [-3.66, 9.76, 38.91], [-1.14, 7.54, 37.85], [-5.53, 9.03, 36.0], [-3.24, 7.64, 35.01], [-1.56, 9.66, 33.94], [-5.1, 6.9, 32.1], [-3.66, 9.76, 31.11], [-1.14, 7.54, 30.04], [-5.53, 9.03, 28.19], [-3.24, 7.64, 27.21], [-1.57, 9.79, 26.18], [-5.01, 6.73, 22.49], [-3.63, 9.88, 23.57], [-0.7, 8.54, 22.29], [1.13, 5.06, 43.87], [3.44, 3.78, 42.94], [0.0, 0.76, 41.85], [1.66, 3.39, 39.91], [3.15, 6.36, 38.91], [-1.99, 11.79, 37.85], [1.28, 5.62, 36.0], [3.57, 4.23, 35.01], [0.14, 1.15, 33.94], [1.71, 3.5, 32.1], [3.15, 6.36, 31.11], [-1.99, 11.79, 30.04], [1.28, 5.62, 28.19], [3.57, 4.23, 27.21], [0.2, 1.17, 26.16], [1.8, 3.59, 24.49], [3.0, 6.47, 23.37], [-2.73, 11.93, 21.85], [0.28, 9.31, 43.87], [-2.52, 2.93, 42.94], [-0.85, 5.01, 41.85], [0.81, 7.64, 39.91], [-2.81, 5.51, 38.91], [-0.28, 3.28, 37.85], [-4.68, 4.77, 36.0], [-2.39, 3.38, 35.01], [-0.71, 5.41, 33.94], [0.85, 7.75, 32.1], [-2.81, 5.51, 31.11], [-0.28, 3.28, 30.04], [-4.68, 4.77, 28.19], [-2.39, 3.38, 27.21], [-0.68, 5.49, 26.18], [1.05, 8.18, 24.49], [-2.27, 6.04, 22.46], [-0.19, 3.24, 22.43]], "largest_force_eV_per_A": 0.179}, "notes_on_the_results": {"warnings": ["BN's bare levels, and so the dipole, are those of its partly filled plane, and may be far from a real surface's. So may the line-up, where the crystals hardly bond.", "The slab of Te carries a field. The values are less sure for that.", "The joined cell has next to no gap in r²SCAN, so the offsets depend on how the states there are filled.", "The joined cell has rearranged, moving an atom of Te in Te by 1.8 Å, and another search could end elsewhere.", "The comparison with measurements ranked the pairs of endings by their works of separation less the learned potential's costs of cutting their faces, and wasn't repeated with this ranking.", "The comparison with measurements had no search of the whole zone, and took every spin–orbit shift from r²SCAN, so it doesn't test how the edges of Te are found here."], "why_null": "Values of bare_ionisation_energy_eV, bare_electron_affinity_eV, valence_offset_eV, conduction_offset_eV, work_of_separation_J_per_m2, interface_dipole_eV, alignment and other_endings that aren't known to be sound are left out."}, "run_times": ["structure search with the learned potential PET-MAD and D3 (246 atoms): 732 s on 16 vCPUs (Intel Xeon).", "r²SCAN+rVV10 potentials and edges of a bulk crystal in our DFT code, 2 runs (2 to 3 atoms): 4 to 5 s each on 16 vCPUs (AMD EPYC).", "HSE06 band edges of a bulk crystal in our DFT code, 2 runs (2 to 3 atoms): 6 to 7 s each on 16 vCPUs (AMD EPYC).", "r²SCAN+rVV10 relaxation of a slab in our DFT code, 5 runs (54 to 246 atoms): 71 to 1,354 s each on 16 vCPUs (Intel Xeon).", "r²SCAN+rVV10 single point of a slab in our DFT code, 5 runs (54 to 246 atoms): 37 to 555 s each on 16 vCPUs (Intel Xeon).", "r²SCAN+rVV10 single points of two or three slabs that differ in their far faces, for the ranking, in our DFT code (32 to 36 atoms): 27 s on 16 vCPUs (Intel Xeon).", "HSE06 band edges of BN, at listed points and over the zone, in our DFT code (2 atoms): 7 s on 16 vCPUs (AMD EPYC).", "HSE06 band edges of Te, at listed points and over the zone, in our DFT code (3 atoms): 18 s on 16 vCPUs (AMD EPYC).", "HSE06 band edges of Te over the zone, without and with spin–orbit coupling, each started from r²SCAN, in our DFT code (3 atoms): 130 s on 16 vCPUs (Intel Xeon)."]}